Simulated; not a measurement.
{"formula": "CrTa4S8", "space_group": "P6_3/mmc", "property": "magnetic ground state among collinear orders", "method": {"name": "r²SCAN", "program": "dft", "known_error": "On metals of V to Ni other than oxides and halides in our tests, it told rightly whether a magnet has a net moment or is an antiferromagnet in 82 of 96, made strong magnets' net moments 14% too large on average, and gave moments to 13 of 22 that have no magnetic order. Its competing phases and elements may have used any of our builds. Put on one zero, their energies agreed within 0.13 meV per atom in nine of ten, but about one magnetic run in fifty ended in another state."}, "notes": ["The moments are spins alone, and a site's is that within a sphere whose radius is about 0.4 of its atom's shortest bond.", "A label such as Ta1 counts that element's sites, in the structure's order.", "The values with spin–orbit coupling rest on a further run, with no atom moved and the spins started along c. All the others leave it out.", "Plain r²SCAN's moments in the antiferromagnetic metals that we tested were about right where the measured ones are large, but 1 to 2 μB too high where those are about 2 μB or less. Plain r²SCAN also gives moments, small or large, to many metals that have no magnetic order.", "Without a U, r²SCAN can turn an insulating sulfide or selenide with moments into a metal, as r²SCAN did GaV₄S₈ in our tests, though most such metals had no gap in HSE06 either."], "caution": "Some of these results are doubtful; see the notes after them.", "values": {"magnetic_order": "antiferromagnetic", "kind_of_order_is_decided_in_this_method": true, "net_moment_μB_per_formula_unit": 0.0, "site_moments_μB": {"Cr": [2.75, -2.75], "Ta1": [0.09, -0.09]}, "with_spin_orbit": {"sizes_of_spin_moments_μB": {"Cr": 2.75}}, "without_it_on_the_same_k_points": {"sizes_of_spin_moments_μB": {"Cr": 2.75}}, "list_of_orders": [{"order": "the ground state's order (spins opposed in none of the Cr–Cr pairs at 6.08 Å and 2/3 at 6.64 Å)", "energy_meV_per_magnetic_atom": -21}, {"order": "parallel spins", "energy_meV_per_magnetic_atom": 0}, {"order": "spins opposed in half of the Cr–Cr pairs at 6.08 Å and 2/3 at 6.64 Å", "energy_meV_per_magnetic_atom": 23}, {"order": "spins opposed in half of the Cr–Cr pairs at 6.08 Å and none at 6.64 Å", "energy_meV_per_magnetic_atom": 37}, {"order": "spins opposed in all of the Cr–Cr pairs at 6.08 Å and 2/3 at 6.64 Å", "energy_meV_per_magnetic_atom": 69}]}, "structure": {"cell": {"a": 6.644, "c": 12.163}, "sites": [["Cr", "2a", 0, 0, 0], ["Ta", "2b", 0, 0, 0.25], ["Ta", "6h", 0.4936, 0.9872, 0.25], ["S", "4f", "1/3", "2/3", 0.1186], ["S", "12k", 0.1668, 0.3336, 0.6221]], "relaxed_in": "r²SCAN", "starting_structure": "a guess, made by putting other elements into another crystal's structure, and relaxing or resizing it with learned potentials"}, "ground_state": {"method": "r²SCAN", "program": "dft", "energy_above_hull_meV_per_atom": 0}, "notes_on_the_results": {"notes": ["By their coarse meshes of k-points, the list's energies can be several meV off.", "Spins are parallel out to 6.08 Å, and opposed in 2/3 of the Cr–Cr pairs at 6.64 Å and in 2/3 at 9.01 Å. The spins form alternating (100) layers, 5.8 Å apart. With its spins parallel, the net moment is 2.47 μB per formula unit, which counts the spin outside the spheres too.", "This is the lowest state found from nine collinear starts. The list's distances and energies, per Cr, are from rougher runs with fewer k-points, on the structure relaxed from parallel spins. With the two compared states relaxed and with the full k-points, this state lies 23 meV per Cr below parallel spins. The list leaves out further states, from +76 up."]}}